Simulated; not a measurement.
{"subject": "Diffusion of B as an interstitial along the (110) twin boundary of NiSi (MnP type)", "series": ["Interstitials diffusing along the (110) twin boundary of NiSi (MnP type), in which the moving element changes", "Diffusion of B as an interstitial along grain boundaries of NiSi (MnP type), in which the boundary changes"], "method": "Plane-wave PAW r²SCAN, at a cutoff of 480 eV, with no spin–orbit coupling, zero-point energy, tunnelling or entropy. The periodic cell has 144 sites and one defect, 8.3 Å from its images. Its size is fixed, as are the atoms at its second boundary, 12.5 Å away. The perfect crystal's cell has 96 sites, and meshes that are about as dense. A learned potential proposed the defect's forms and the hops between them, some of several atoms at once, within about 4.5 Å of the boundary. An optimiser of ours then relaxed on r²SCAN's forces the forms that might be lowest, and the forms and saddles of the lowest routes, aiming at 0.03 eV/Å, on 6 k-points and with a Gaussian smearing of 0.25 eV. Those runs had no spin. Hops in which atoms pass from site to site in a ring round the cell, or that take an antisite about half its width from the rest of the defect, were left out. Each relaxed hop was traced from end to end, in steps that move no atom by more than about 1 Å, so a short one may have no points but its ends and its top. No frequencies were calculated. Each energy is a single point on 36 k-points, with a search for lower electronic states, extrapolated from a smearing of 0.15 eV. There the program solves a few k-points and interpolates to the rest, and the search's trials take a coarser mesh. The other methods are such single points on r²SCAN's deciding structures, on 36 k-points, scaled to their own volume of NiSi: PBEsol (360 eV, lengths × 0.9978) and RPBE (360 eV, lengths × 1.0162). Lengths, charges and moments are r²SCAN's. A route is a chain of hops that carries B on without end, at least partly along the named direction, and its migration barrier is its highest point over that defect's lowest form. Each migration barrier counts from the lowest state in its own cell, so where the boundary binds the mover it can have a higher one than the crystal and still carry more.", "known_errors": "In random cases without a gap, a second search, twice as hard and on another potential, changed the easiest direction's value by 0.03 eV on average (2% of the mean value), and by over 0.1 eV in 4 of 32, and the other direction's by 0.02 eV on average (1% of the mean value), and by over 0.1 eV in 3 of 32. In tests, mostly of metals' grain boundaries, a new search in a cell of about twice the area changed the easiest direction's value by 0.15 eV on average (8% of the mean value), and by over 0.1 eV in 7 of 12, and the other direction's by 0.13 eV on average (6% of the mean value), and by over 0.1 eV in 3 of 11. One ordered boundary or interface at 0 K isn't a real one, which is more disordered and has many routes.", "lab_check": "Too few measurements could be compared to pass or fail our migration barriers in conducting compounds. The mean error of r²SCAN was 1.56 eV for 3 loosely measured activation energies of guests in films of TiN (205% of their size, with all of ours too high). Such measurements disagree widely, and a film may have open gaps between its grains.", "clean_boundary": {"method": "r²SCAN", "crystal": "MnP type", "disorientation_deg": 66.63, "energy_J_m2": 0.647, "excess_volume_A": -0.05, "work_of_separation_J_m2": 3.24, "roomiest_hole_radius_A": 1.94, "roomiest_hole_radius_in_the_bulk_A": 1.93, "repeat_in_coincidence_cells": 1, "found_by": "A search of 999 trials on interatomic potentials, ranked by the learned PET-MAD, varied the grains' slide, the boundary's number of atoms and its repeat, at the crystal's composition. r²SCAN relaxed the lowest candidates, and this is the lowest of those that ended soundly, or the simplest that ties with it."}, "doubts": ["Some of these results are doubtful; see the notes after them."], "in_the_perfect_crystal": [{"defect": "B as an interstitial", "searched": {"PET-MAD": {"starts": 37, "forms": 5, "paths": 45}, "r²SCAN": {"forms": 3, "paths": 3, "further_tops_looked_at": 3}}, "forms": [{"form": "A", "B": {"neighbours_A": {"Si": [2.1, 2.1, 2.13, 2.15], "Ni": [2.1, 2.22, 2.23, 2.27, 2.27, 2.43]}, "next_atom_beyond_those_A": 3.23, "Voronoi_volume_A3": 7.9, "Bader_charge_e": -1.09}, "over_the_lowest_form_eV": {"r²SCAN": 0.0}}, {"form": "B", "B": {"neighbours_A": {"Ni": [1.89, 1.91, 1.97], "Si": [1.98, 2.02, 2.24]}, "next_atom_beyond_those_A": 2.57, "Voronoi_volume_A3": 8.4, "Bader_charge_e": -1.25}, "over_the_lowest_form_eV": {"r²SCAN": 0.42}}], "main_hops": [{"hop": 1, "between_forms": ["B", "A"], "atoms_that_move_A": [["B", 1.29]], "B_at_the_top": {"neighbours_A": {"Ni": [1.92, 1.96, 1.98], "Si": [1.96, 2.21, 2.27, 2.31]}, "next_atom_beyond_those_A": 2.65, "Voronoi_volume_A3": 8.2, "Bader_charge_e": -1.01}, "top_over_its_two_ends_eV": {"r²SCAN": [0.06, 0.48]}, "top_over_the_lowest_form_eV": {"r²SCAN": 0.48}}, {"hop": 2, "between_forms": ["A", "B"], "atoms_that_move_A": [["B", 2.13]], "B_at_the_top": {"neighbours_A": {"Si": [1.89, 1.96, 2.32], "Ni": [1.9, 2.05, 2.21]}, "next_atom_beyond_those_A": 2.52, "Voronoi_volume_A3": 8.7, "Bader_charge_e": -1.38}, "top_over_its_two_ends_eV": {"r²SCAN": [0.95, 0.53]}, "top_over_the_lowest_form_eV": {"r²SCAN": 0.95}}], "lowest_route_in_any_direction": {"hops_in_a_repeat": 4, "repeat_A": 5.11, "highest_hop": 2, "migration_barrier_eV": {"r²SCAN": 0.95, "PBEsol": 1.0, "RPBE": 0.79}}}], "at_the_boundary": [{"defect": "B as an interstitial", "searched": {"PET-MAD": {"starts": 124, "forms": 25, "paths": 334}, "r²SCAN": {"forms": 5, "paths": 3}}, "forms": [{"form": "A", "B": {"height_A": 3.0, "neighbours_A": {"Si": [2.02, 2.02, 2.14, 2.15], "Ni": [2.07, 2.11]}, "next_atom_beyond_those_A": 2.94, "Voronoi_volume_A3": 9.9, "Bader_charge_e": -1.62}, "antisites": ["B on Ni"], "atoms_between_sites": ["Ni"], "host_atoms_well_off_their_sites": 1, "over_the_lowest_form_eV": {"r²SCAN": 0.0}}, {"form": "B", "B": {"height_A": 0.19, "neighbours_A": {"Si": [1.95, 2.01, 2.08], "Ni": [1.98, 2.08, 2.11, 2.4]}, "next_atom_beyond_those_A": 2.79, "Voronoi_volume_A3": 8.6, "Bader_charge_e": -1.44}, "over_the_lowest_form_eV": {"r²SCAN": 0.11}}, {"form": "C", "B": {"height_A": 0.94, "neighbours_A": {"Si": [2.04, 2.08, 2.09, 2.15], "Ni": [2.13, 2.21, 2.22, 2.23, 2.43]}, "next_atom_beyond_those_A": 3.13, "Voronoi_volume_A3": 8.2, "Bader_charge_e": -1.33}, "over_the_lowest_form_eV": {"r²SCAN": 0.28}}, {"form": "D", "B": {"height_A": 0.14, "neighbours_A": {"Ni": [1.91, 1.93, 2.08], "Si": [2.07, 2.08, 2.28]}, "next_atom_beyond_those_A": 2.51, "Voronoi_volume_A3": 8.7, "Bader_charge_e": -0.89}, "atoms_between_sites": ["B", "Ni"], "host_atoms_well_off_their_sites": 1, "over_the_lowest_form_eV": {"r²SCAN": 0.41}}], "main_hops": [{"hop": 1, "between_forms": ["B", "C"], "atoms_that_move_A": [["B", 1.55]], "B_at_the_top": {"height_A": 0.7, "neighbours_A": {"Ni": [2.0, 2.12, 2.15], "Si": [2.0, 2.02, 2.14]}, "next_atom_beyond_those_A": 2.48, "Voronoi_volume_A3": 8.5, "Bader_charge_e": -1.3}, "top_over_its_two_ends_eV": {"r²SCAN": [0.48, 0.32]}, "top_over_the_lowest_form_eV": {"r²SCAN": 0.59}}, {"hop": 2, "between_forms": ["D", "B"], "atoms_that_move_A": [["B", 1.49]], "B_at_the_top": {"height_A": 0.15, "neighbours_A": {"Ni": [1.87, 1.95], "Si": [1.98]}, "next_atom_beyond_those_A": 2.18, "Voronoi_volume_A3": 8.8, "Bader_charge_e": -0.86}, "top_over_its_two_ends_eV": {"r²SCAN": [0.32, 0.62]}, "top_over_the_lowest_form_eV": {"r²SCAN": 0.73}}, {"hop": 3, "between_forms": ["D", "C"], "atoms_that_move_A": [["B", 2.15]], "B_at_the_top": {"height_A": 0.45, "neighbours_A": {"Ni": [1.92, 1.98, 2.18], "Si": [1.93, 1.99, 2.2]}, "next_atom_beyond_those_A": 2.57, "Voronoi_volume_A3": 8.5, "Bader_charge_e": -1.41}, "top_over_its_two_ends_eV": {"r²SCAN": [0.35, 0.48]}, "top_over_the_lowest_form_eV": {"r²SCAN": 0.76}}], "lowest_route_along_[001]": {"hops_in_a_repeat": 6, "repeat_A": {"[001]": 5.57, "[1-10]": 6.11}, "highest_hop": 3, "migration_barrier_eV": {"r²SCAN": 0.76, "PBEsol": 0.65}}, "lowest_route_along_[1-10]": {"hops_in_a_repeat": 6, "repeat_A": {"[001]": 5.57, "[1-10]": 6.11}, "highest_hop": 3, "migration_barrier_eV": {"r²SCAN": 0.76, "PBEsol": 0.65}}}], "result": {"in the perfect crystal": {"migration_barrier_eV": {"r²SCAN": 0.95, "PBEsol": 1.0, "RPBE": 0.79}}, "along [001]": {"migration_barrier_eV": {"r²SCAN": 0.76, "PBEsol": 0.65}}, "along [1-10]": {"migration_barrier_eV": {"r²SCAN": 0.76, "PBEsol": 0.65}}, "segregation_energy_eV_negative_if_bound": {"r²SCAN": -0.56, "PBEsol": -0.37}, "easiest_top_over_the_lowest_state_in_the_perfect_crystal_eV": {"r²SCAN": 0.2, "PBEsol": 0.28}, "easiest_direction_less_the_perfect_crystal_eV": {"r²SCAN": -0.19, "PBEsol": -0.35}, "agreement": "The methods agree on the sign. In r²SCAN and PBEsol the migration barrier is lower along the boundary. They span 0.16 eV, or 46% of the largest.", "with_the_segregation_energy_counted": {"about": "That difference plus the segregation energy is the change in the activation energy of the flux that this defect carries, while it's dilute and in equilibrium with the perfect crystal. A strongly bound one soon fills its sites, and then gains less. Another defect may carry more.", "easiest_direction_less_the_perfect_crystal_eV": {"r²SCAN": -0.75, "PBEsol": -0.72}, "agreement": "The methods agree on the sign. In r²SCAN and PBEsol that flux has a lower activation energy along the boundary. They span 0.03 eV, or 4% of the largest."}, "log10_rates": {"about": "The common logarithm of (kT/h) exp(−E/kT), per second, with that migration barrier as E. The prefactor is assumed, and entropies and correlation are left out, so it may be off by a few powers of ten. It's for a defect that is already there.", "at_100_C": {"easiest direction": {"r²SCAN": 2.6, "PBEsol": 4.1, "spread": 1.5}, "perfect crystal": {"r²SCAN": 0.1, "PBEsol": -0.6, "RPBE": 2.2, "spread": 2.8}}, "at_400_C": {"easiest direction": {"r²SCAN": 7.5, "PBEsol": 8.3, "spread": 0.8}, "perfect crystal": {"r²SCAN": 6.0, "PBEsol": 5.7, "RPBE": 7.2, "spread": 1.5}}}}, "structures": {"of": "B as an interstitial, at the boundary, relaxed in r²SCAN", "cell_A": [[5.5689, 6.1081, 0.0], [-5.5689, 6.1081, 0.0], [0.0, 0.0, 25.0817]], "boundary_at_z_A": 12.54, "symbols": "Ni Si Si Ni Ni Si Si Ni Ni Si Si Ni Ni Si Si Ni Ni Si Si Ni Ni Si Si Ni Si Ni Ni Si Si Ni Ni Si Si Ni Ni Si Si Ni Ni Si Si Ni Ni Si Si Ni Ni Si Si Ni Ni Si Si Ni Ni Si Si Ni Ni Si Si Ni Ni Si Si Ni Ni Si Si Ni Ni Si Si Ni Ni Si Si Ni Ni Si Si Ni Ni Si Si Ni Ni Si Si Ni Ni Si Si Ni Ni Si Si Ni Ni Si Si Ni Ni Si Si Ni Ni Si Si Ni Ni Si Si Ni Ni Si Si Ni Ni Si Si Ni Ni Si Si Ni Ni Si Si Ni Ni Si Si Ni Ni Si Si Ni Ni Si Si Ni Ni Si B", "lowest_form_A": [[5.26, 5.53, 0.01], [4.61, 3.31, 0.41], [3.81, 0.9, 0.97], [3.11, 4.83, 1.3], [0.39, 1.62, 1.34], [0.95, 5.47, 1.93], [3.74, 2.42, 23.15], [3.17, 4.68, 23.75], [0.33, 1.78, 23.78], [1.02, 3.96, 24.11], [1.82, 0.26, 24.67], [2.47, 2.48, 25.08], [5.26, 11.64, 0.01], [4.61, 9.42, 0.41], [3.81, 7.01, 0.97], [3.11, 10.94, 1.3], [0.39, 7.73, 1.34], [0.95, 11.58, 1.93], [3.74, 8.52, 23.15], [3.17, 10.78, 23.75], [0.33, 7.89, 23.78], [1.02, 10.06, 24.11], [1.82, 6.37, 24.67], [2.47, 8.59, 25.08], [1.88, 3.09, 2.23], [5.22, 3.77, 2.73], [2.45, 0.81, 2.85], [4.66, 1.56, 3.26], [3.73, 5.2, 3.62], [0.34, 5.95, 4.15], [3.13, 2.98, 4.18], [0.95, 3.7, 4.63], [1.86, 1.27, 5.07], [5.22, 2.03, 5.52], [2.45, 5.13, 5.54], [4.65, 5.85, 6.06], [3.71, 3.43, 6.44], [0.33, 4.14, 6.91], [3.17, 1.18, 6.97], [0.98, 1.92, 7.41], [1.82, 5.58, 7.8], [5.22, 0.15, 8.33], [2.49, 3.29, 8.37], [4.61, 4.19, 9.04], [3.69, 1.55, 9.25], [0.31, 2.24, 9.71], [4.26, 6.1, 10.38], [0.94, 6.04, 10.27], [1.81, 3.63, 10.7], [2.41, 1.41, 11.19], [5.4, 4.18, 11.42], [4.56, 2.09, 11.57], [3.73, 5.69, 12.46], [3.06, 3.5, 12.63], [0.32, 0.48, 12.52], [0.91, 2.66, 13.03], [1.68, 5.09, 13.53], [2.48, 1.18, 13.85], [5.18, 4.4, 13.94], [4.65, 0.55, 14.47], [3.68, 2.92, 14.83], [0.35, 2.29, 15.34], [3.11, 5.24, 15.39], [0.9, 4.51, 15.85], [1.87, 0.88, 16.2], [5.23, 0.14, 16.72], [2.44, 3.11, 16.77], [4.64, 2.4, 17.22], [3.7, 4.83, 17.64], [0.34, 4.11, 18.1], [3.12, 0.98, 18.15], [0.92, 0.28, 18.63], [1.86, 2.71, 19.02], [5.23, 2.0, 19.51], [2.44, 4.99, 19.56], [4.64, 4.26, 20.0], [3.72, 0.59, 20.44], [0.34, 5.98, 20.89], [3.13, 2.85, 20.93], [0.93, 2.1, 21.46], [1.88, 4.58, 21.81], [5.24, 3.84, 22.22], [2.44, 0.7, 22.36], [4.68, 0.02, 22.85], [1.88, 9.2, 2.23], [5.22, 9.88, 2.72], [2.45, 6.92, 2.85], [4.66, 7.66, 3.26], [3.72, 11.3, 3.62], [0.35, 12.06, 4.15], [3.12, 9.08, 4.18], [0.94, 9.82, 4.66], [1.83, 7.39, 5.06], [5.24, 8.12, 5.51], [2.45, 11.24, 5.56], [4.64, 11.97, 6.05], [3.72, 9.53, 6.43], [0.3, 10.23, 7.0], [3.12, 7.27, 6.93], [0.91, 7.98, 7.43], [1.89, 11.68, 7.83], [5.33, 6.32, 8.22], [2.42, 9.44, 8.32], [4.68, 10.13, 8.89], [3.67, 7.76, 9.1], [0.31, 8.43, 9.64], [3.15, 11.52, 9.78], [0.98, 12.13, 10.27], [1.93, 9.75, 10.6], [2.36, 7.56, 11.24], [5.21, 10.38, 11.22], [4.52, 8.18, 11.6], [3.73, 11.9, 12.13], [3.12, 9.67, 12.57], [0.31, 6.58, 12.51], [0.98, 8.8, 12.96], [1.75, 11.22, 13.51], [2.47, 7.28, 13.86], [5.16, 10.51, 13.91], [4.66, 6.7, 14.51], [3.66, 9.06, 14.81], [0.35, 8.38, 15.29], [3.11, 11.36, 15.41], [0.92, 10.62, 15.84], [1.86, 6.98, 16.2], [5.23, 6.24, 16.72], [2.44, 9.22, 16.76], [4.62, 8.51, 17.24], [3.7, 10.94, 17.64], [0.34, 10.21, 18.09], [3.12, 7.09, 18.15], [0.92, 6.38, 18.63], [1.86, 8.82, 19.02], [5.23, 8.11, 19.52], [2.44, 11.1, 19.56], [4.64, 10.37, 20.0], [3.72, 6.69, 20.44], [0.34, 12.09, 20.89], [3.13, 8.96, 20.93], [0.93, 8.21, 21.46], [1.88, 10.68, 21.81], [5.24, 9.95, 22.22], [2.44, 6.81, 22.36], [4.68, 6.13, 22.85], [2.7, 5.03, 9.54]], "top_of_the_easiest_route_A": [[5.26, 5.53, 0.01], [4.61, 3.31, 0.41], [3.81, 0.9, 0.97], [3.11, 4.83, 1.3], [0.39, 1.62, 1.34], [0.95, 5.47, 1.93], [3.74, 2.42, 23.15], [3.17, 4.68, 23.75], [0.33, 1.78, 23.78], [1.02, 3.96, 24.11], [1.82, 0.26, 24.67], [2.47, 2.48, 25.08], [5.26, 11.64, 0.01], [4.61, 9.42, 0.41], [3.81, 7.01, 0.97], [3.11, 10.94, 1.3], [0.39, 7.73, 1.34], [0.95, 11.58, 1.93], [3.74, 8.52, 23.15], [3.17, 10.78, 23.75], [0.33, 7.89, 23.78], [1.02, 10.06, 24.11], [1.82, 6.37, 24.67], [2.47, 8.59, 25.08], [1.89, 3.08, 2.24], [5.23, 3.76, 2.73], [2.46, 0.8, 2.86], [4.66, 1.54, 3.26], [3.72, 5.18, 3.62], [0.36, 5.93, 4.15], [3.14, 2.95, 4.19], [0.96, 3.68, 4.65], [1.86, 1.25, 5.07], [5.24, 1.99, 5.5], [2.46, 5.1, 5.57], [4.66, 5.83, 6.06], [3.73, 3.39, 6.45], [0.35, 4.1, 6.96], [3.15, 1.12, 6.96], [0.96, 1.84, 7.41], [1.87, 5.51, 7.86], [5.26, 0.13, 8.31], [2.47, 3.26, 8.38], [4.67, 4.05, 8.88], [3.82, 1.58, 9.15], [0.32, 2.33, 9.6], [3.15, 5.47, 9.76], [0.9, 6.14, 10.3], [1.83, 3.81, 10.57], [2.47, 1.68, 10.92], [5.23, 4.4, 11.2], [4.62, 2.22, 11.51], [3.71, 5.87, 12.12], [3.08, 3.65, 12.52], [0.29, 0.55, 12.59], [0.94, 2.88, 12.95], [1.78, 5.23, 13.56], [2.35, 1.34, 13.92], [5.15, 4.49, 13.93], [4.55, 0.66, 14.5], [3.64, 3.04, 14.78], [0.32, 2.37, 15.3], [3.1, 5.33, 15.46], [0.89, 4.59, 15.84], [1.81, 0.94, 16.23], [5.2, 0.2, 16.72], [2.42, 3.16, 16.75], [4.61, 2.45, 17.21], [3.69, 4.87, 17.66], [0.33, 4.15, 18.1], [3.11, 1.04, 18.15], [0.91, 0.31, 18.64], [1.84, 2.76, 19.02], [5.22, 2.03, 19.52], [2.42, 5.02, 19.57], [4.62, 4.29, 20.01], [3.72, 0.61, 20.44], [0.33, 6.0, 20.89], [3.12, 2.86, 20.93], [0.92, 2.11, 21.46], [1.87, 4.59, 21.82], [5.23, 3.85, 22.22], [2.43, 0.71, 22.36], [4.67, 0.03, 22.85], [1.89, 9.19, 2.23], [5.23, 9.87, 2.73], [2.46, 6.91, 2.86], [4.67, 7.65, 3.26], [3.73, 11.29, 3.62], [0.35, 12.04, 4.16], [3.14, 9.06, 4.18], [0.96, 9.79, 4.64], [1.87, 7.36, 5.07], [5.24, 8.1, 5.51], [2.46, 11.21, 5.57], [4.66, 11.92, 6.05], [3.72, 9.49, 6.44], [0.36, 10.24, 6.94], [3.14, 7.22, 6.98], [0.95, 7.96, 7.4], [1.88, 11.65, 7.89], [5.25, 6.27, 8.33], [2.44, 9.4, 8.34], [4.6, 10.15, 8.87], [3.69, 7.69, 9.22], [0.4, 8.42, 9.6], [3.15, 11.58, 9.86], [0.89, 12.29, 10.31], [1.83, 9.84, 10.59], [2.43, 7.58, 11.18], [5.26, 10.4, 11.17], [4.59, 8.24, 11.52], [4.03, 11.91, 12.17], [3.12, 9.71, 12.52], [0.37, 6.79, 12.6], [0.98, 8.96, 12.97], [1.75, 11.23, 13.64], [2.46, 7.41, 13.88], [5.16, 10.63, 13.88], [4.6, 6.74, 14.51], [3.67, 9.15, 14.79], [0.32, 8.44, 15.28], [3.09, 11.43, 15.45], [0.85, 10.67, 15.88], [1.82, 7.06, 16.2], [5.2, 6.3, 16.74], [2.43, 9.28, 16.75], [4.61, 8.56, 17.22], [3.7, 10.99, 17.66], [0.32, 10.26, 18.12], [3.1, 7.14, 18.13], [0.9, 6.42, 18.63], [1.85, 8.86, 19.02], [5.22, 8.14, 19.52], [2.43, 11.13, 19.56], [4.63, 10.4, 20.0], [3.71, 6.72, 20.44], [0.33, 12.11, 20.89], [3.12, 8.98, 20.93], [0.93, 8.22, 21.46], [1.87, 10.7, 21.82], [5.24, 9.96, 22.22], [2.43, 6.82, 22.36], [4.67, 6.14, 22.85], [2.17, 0.18, 12.09]]}, "notes_on_the_results": {"doubts": ["For B as an interstitial, at the boundary: its lowest form has an atom on another element's site, and might come apart. Such forms weren't sought systematically, so other cells may have one that was missed. In r²SCAN, at the relaxations' settings, it lies 0.08 eV under the lowest relaxed form with none, from which its barriers would be that much lower. Its routes don't pass that form, so its barriers assume equilibrium between the forms, and leaving it may take more.", "For B as an interstitial, at the boundary: its lowest form also has Ni of the clean cell over 0.7 Å from any site, as when the guest pushes an atom aside or takes its place.", "In RPBE, no value that counts from the lowest state at the boundary is given. Another form or spin state lies over 0.05 eV below r²SCAN's lowest there, in that method."]}, "run_times": ["search for forms and paths on the learned potential PET-MAD (145 atoms): 1,326 s on 16 vCPUs (Intel Xeon).", "r²SCAN relaxations of forms, paths and saddles in the DFT code, 13 runs (97 to 145 atoms): 149 to 895 s each on 8 vCPUs (AMD EPYC, AMD EPYC 9755, Intel Xeon).", "search for forms and paths on the learned potential PET-MAD, 8 runs (97 to 145 atoms): 2 to 695 s each on 8 vCPUs (AMD EPYC, Intel Xeon).", "r²SCAN single point, with a search for lower electronic states, in the DFT code, 7 runs (145 atoms): 36 to 49 s each on one H100.", "PBEsol stresses of the perfect crystal, for its lattice, in the DFT code (8 atoms): 54 s on 16 vCPUs (AMD EPYC).", "PBEsol single point, with a search for lower electronic states, in the DFT code, 3 runs (145 atoms): 21 to 29 s each on one H100.", "RPBE stresses of the perfect crystal, for its lattice, in the DFT code (8 atoms): 49 s on 16 vCPUs (AMD EPYC).", "RPBE single point, with a search for lower electronic states, in the DFT code, 3 runs (145 atoms): 23 to 29 s each on one H100.", "r²SCAN single point, with a search for lower electronic states, in the DFT code (144 atoms): 32 s on one H200.", "PBEsol single point, with a search for lower electronic states, in the DFT code (144 atoms): 21 s on one H200.", "RPBE single point, with a search for lower electronic states, in the DFT code (144 atoms): 19 s on one H200.", "r²SCAN single point, with a search for lower electronic states, in the DFT code, 5 runs (96 to 97 atoms): 411 to 581 s each on 8 vCPUs (AMD EPYC, AMD EPYC 9755).", "PBEsol single point, with a search for lower electronic states, in the DFT code, 3 runs (96 to 97 atoms): 172 to 224 s each on 8 vCPUs (AMD EPYC, AMD EPYC 9755).", "RPBE single point, with a search for lower electronic states, in the DFT code, 3 runs (96 to 97 atoms): 156 to 246 s each on 8 vCPUs (AMD EPYC, AMD EPYC 9755)."]}